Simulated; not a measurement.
{"material": "Pnma CaSnO₃(100) on R-3m RbSmO₂(10-14)", "family": "junctions of semiconductors and insulators", "design": {"substrate": "RbSmO2", "film": "CaSnO3", "fit": 1}, "method": "One abrupt interface between two stoichiometric slabs in vacuum, at 0 K, with the film strained to the substrate. Indices are on the axes of each space group's standard setting. Each crystal was relaxed beforehand in r²SCAN+rVV10 in VASP. The learned potential PET-MAD ranked its faces and endings, and with D3 chose the arrangement, and but for magnetic metals and some other magnets set the film's thinning and inner displacements and each slab's far face, which DFT holds as they are. r²SCAN+rVV10 in our DFT code (PAW, 480 eV, dipole correction) relaxed up to 6 Å on each side of the interface, and the same atoms of each slab alone, for up to three pairs of endings. The values are those of the pair with the highest work of separation less the cost of its two cuts, which is the potential's less what the bare slabs gain in DFT. Band edges are those of the unstrained bulk crystals in HSE06, plus any spin–orbit shift from r²SCAN in VASP, lined up by the atoms' potentials in each slab's middle, and followed to the interface along any field there.", "check_against_measurements": {"summary": "The valence offsets were compared with published measurements on 103 pairs, whatever face was measured, and the conduction offsets on 40, many of them derived from measured gaps. They were 0.91 and 0.93 eV off (root mean square). Half of the valence offsets were within 0.38 eV, but 19 missed by over 1 eV, and the worst by 3.9 eV. Sorted afterwards, those with a face that is said to be made neutral by a partly filled plane, or with a warning of a field, did no better than predicting no change, and those with a gap of over 6 eV were about 1.2 eV off. The work and the dipole are unchecked. About a fifth of the library was added after this comparison: most of its magnets, ordered alloys and semimetals, every crystal of over 24 atoms, and those with Pr, Nd or a noble gas.", "properties": {"valence offset": {"bar": "missed, with a mean error in a change of 0.92 eV, against a bar of 0.35 and 1.76 for predicting no change", "least_change_taken_as_resolved": "0.95 eV"}, "conduction offset": {"bar": "missed, with a mean error in a change of 0.70 eV, against a bar of 0.35 and 1.42 for predicting no change", "least_change_taken_as_resolved": "0.95 eV"}}}, "known_limit": "Where our DFT code holds a lanthanide's 4f shell in the core, it uses pslibrary's PAW files with an added f projector. That projector was set by agreement with VASP, so a repeat in VASP isn't wholly independent.", "warnings": ["The 4f electrons of Sm are held in the core, as for a trivalent atom, by pslibrary's PAW files with an added f projector that was set by agreement with VASP.", "Nothing tests how far the two crystals would react in time, or whether this interface could be grown. Other faces, endings or oxygen contents can give very different values."], "caution": "Some of these results are doubtful; see the notes after them.", "substrate": {"formula": "RbSmO2", "space_group": "R-3m", "lattice_lengths_A": [3.572, 3.572, 19.51], "face": "(10-14)", "cells_in_the_ending": 1, "outer_planes_before_relaxing": "RbSmO, O at 0.5 Å, RbSmO at 2.8 Å", "on_the_relaxed_bare_face": "each element's outermost atom lies at a depth of 0.0 Å for Rb, 0.2 Å for O and 0.4 Å for Sm", "hse06_gap_eV": 4.88, "r2scan_rvv10_gap_without_spin_orbit_coupling_eV": 3.89, "spin_orbit_coupling_included": true, "bare_ionisation_energy_eV": 4.71, "bare_electron_affinity_eV": -0.17}, "film": {"formula": "CaSnO3", "space_group": "Pnma", "lattice_lengths_A": [5.683, 7.885, 5.51], "face": "(100)", "cells_in_the_ending": 1, "outer_planes_before_relaxing": "O₂, CaO at 0.9 Å, Sn₂O at 1.2 Å, Ca at 1.4 Å", "on_the_relaxed_bare_face": "each element's outermost atom lies at a depth of 0.0 Å for O, 0.5 Å for Ca and 1.0 Å for Sn", "note": "The lattice lengths are the unstrained crystal's, and the bare levels the strained film's.", "hse06_gap_eV": 4.21, "r2scan_rvv10_gap_without_spin_orbit_coupling_eV": 3.25, "spin_orbit_coupling_included": true, "bare_ionisation_energy_eV": 8.23, "bare_electron_affinity_eV": 4.02}, "fit": "2 cells of CaSnO₃(100) on 3 of RbSmO₂(10-14), with [010] along [20-2-1], in 82.5 Å² and 224 atoms; the film is strained by −2.3% and −2.8% in the plane and +2.0% along its normal", "values": {"valence_offset_eV": -0.87, "conduction_offset_eV": -1.54, "work_of_separation_J_per_m2": 1.16, "shortest_distance_across_A": 2.02, "interface_dipole_eV": 2.64, "alignment": "staggered (type II), with the lower conduction edge in CaSnO₃ and the higher valence edge in RbSmO₂"}, "standard_errors": {}, "definitions": {"valence_offset_eV": "The film's valence edge less the substrate's.", "conduction_offset_eV": "The film's conduction edge less the substrate's.", "work_of_separation_J_per_m2": "The energy to part the interface into two relaxed slabs, with the film still strained.", "shortest_distance_across_A": "The shortest distance between an atom of the substrate and one of the film.", "interface_dipole_eV": "How far joining raises the film's levels against the substrate's, from where a common vacuum level puts them."}, "search": ["the learned potential PET-MAD, with D3's dispersion, relaxed 32 placings, and has a work of separation of 1.28 J/m² for this one", "RbSmO₂ ends, before relaxing and in one cell of its face, in RbSmO, O at 0.5 Å, RbSmO at 2.8 Å", "CaSnO₃ ends, before relaxing and in one cell of its face, in O₂, CaO at 0.9 Å, Sn₂O at 1.2 Å, Ca at 1.4 Å", "the potential has no spin, and was given Y in place of Sm"], "other_endings": [], "bonding": "shortest distance across 2.02 Å (Sn–O, the film's atom first); contacts within 1.17 times their covalent radii and 0.7 Å of both atoms' shortest: Sn–O 1.2 per nm² at 2.02 Å, O–Sm 2.4 per nm² at 2.29–2.46 Å, Ca–O 3.6 per nm² at 2.30–2.62 Å, O–Rb 4.8 per nm² at 2.54–3.11 Å, Sn–Rb 1.2 per nm² at 3.62 Å", "structure": {"cell_A": [[0.0, 7.701, 0.0], [-10.716, 0.0, 0.0], [0.0, 0.0, 51.2]], "symbols": "O Rb Sm O O Rb Sm O O Rb Sm O O Rb Sm O O Rb Sm O O Rb Sm O O Rb Sm O O Rb Sm O O Rb Sm O O Rb Sm O O Rb Sm O O Rb Sm O O Rb Sm O O Rb Sm O O Rb Sm O O Rb Sm O O Rb Sm O O Rb Sm O O Rb Sm O O Rb Sm O O Rb Sm O O O Ca O Sn Sn O Ca O O O O Ca O Sn Sn O Ca O O O O Ca O Sn Sn O Ca O O O O Ca O Sn Sn O Ca O O O O Ca O Sn Sn O Ca O O O O Ca O Sn Sn O Ca O O O O Ca O Sn Sn O Ca O O O O Ca O Sn Sn O Ca O O O O Ca O Sn Sn O Ca O O O O Ca O Sn Sn O Ca O O O O Ca O Sn Sn O Ca O O O O Ca O Sn Sn O Ca O O O O Ca O Sn Sn O Ca O O O O Ca O Sn Sn O Ca O O", "substrate_atoms": 84, "positions_from_the_learned_potential_A": [[-5.36, 0.28, 7.08], [-7.14, 5.52, 6.82], [-7.15, 1.64, 7.32], [-5.36, 3.22, 7.42], [-7.14, 1.85, 9.47], [-5.35, 7.12, 9.69], [-5.36, 3.37, 9.68], [-7.14, 4.83, 9.96], [-5.36, 3.38, 11.99], [-7.14, 1.07, 12.23], [-7.14, 4.92, 12.23], [-5.36, 6.47, 12.47], [-3.57, 5.03, 14.61], [-5.36, 2.73, 14.85], [-5.36, 6.58, 14.85], [-7.14, 0.43, 15.09], [-5.36, 6.69, 17.22], [-7.14, 4.39, 17.46], [-7.14, 0.54, 17.46], [-5.36, 2.08, 17.7], [-3.56, 0.63, 19.71], [-5.41, 5.93, 20.16], [-5.38, 2.13, 20.0], [-7.12, 3.59, 20.32], [-5.4, 2.06, 22.25], [-7.15, 7.64, 22.83], [-7.21, 3.62, 22.67], [-5.23, 4.88, 23.19], [-1.79, 0.28, 7.08], [-3.56, 5.52, 6.82], [-3.58, 1.64, 7.32], [-1.79, 3.22, 7.42], [-3.57, 1.85, 9.47], [-1.78, 7.12, 9.69], [-1.79, 3.37, 9.68], [-3.57, 4.83, 9.96], [-1.79, 3.38, 11.99], [-3.57, 1.07, 12.23], [-3.57, 4.92, 12.23], [-1.79, 6.47, 12.47], [-0.0, 5.03, 14.61], [-1.79, 2.73, 14.85], [-1.79, 6.58, 14.85], [-3.57, 0.43, 15.09], [-1.79, 6.69, 17.22], [-3.57, 4.39, 17.46], [-3.57, 0.54, 17.46], [-1.79, 2.08, 17.7], [-0.01, 0.64, 19.7], [-1.75, 6.07, 19.99], [-1.79, 2.17, 20.0], [-3.6, 3.63, 20.37], [-1.74, 2.26, 22.21], [-3.65, 7.57, 22.57], [-3.72, 3.3, 22.73], [-0.51, 4.25, 24.42], [-8.93, 0.28, 7.08], [-10.71, 5.52, 6.82], [-0.0, 1.64, 7.32], [-8.93, 3.22, 7.42], [-0.0, 1.85, 9.47], [-8.93, 7.12, 9.69], [-8.93, 3.37, 9.68], [-0.0, 4.83, 9.96], [-8.93, 3.38, 11.99], [-10.72, 1.07, 12.23], [-10.72, 4.92, 12.23], [-8.93, 6.47, 12.47], [-7.14, 5.03, 14.61], [-8.93, 2.73, 14.85], [-8.93, 6.58, 14.85], [-10.72, 0.43, 15.09], [-8.93, 6.69, 17.22], [-10.72, 4.39, 17.46], [-10.72, 0.54, 17.46], [-8.93, 2.08, 17.7], [-7.14, 0.63, 19.69], [-8.92, 6.03, 20.13], [-8.9, 2.11, 19.96], [-0.01, 3.67, 20.23], [-8.93, 2.1, 22.17], [-10.63, 0.08, 23.14], [-10.53, 3.51, 22.5], [-8.9, 5.06, 22.71], [-5.17, 6.97, 44.38], [-5.17, 3.43, 44.38], [-4.34, 1.35, 43.8], [-2.16, 5.2, 43.79], [-1.46, 3.37, 43.33], [-1.46, 7.03, 43.33], [-6.64, 1.35, 43.39], [-4.3, 5.2, 43.26], [-3.18, 7.52, 42.32], [-3.18, 2.88, 42.31], [-5.92, 6.74, 41.55], [-5.92, 3.65, 41.55], [-1.63, 1.35, 40.9], [-3.6, 5.2, 40.82], [-4.18, 3.29, 40.54], [-4.18, 7.11, 40.54], [-4.76, 1.35, 40.35], [-6.79, 5.2, 40.11], [-2.56, 7.56, 39.36], [-2.56, 2.85, 39.36], [-5.22, 6.7, 38.79], [-5.22, 3.7, 38.79], [-4.09, 1.35, 37.99], [-2.09, 5.2, 37.87], [-1.5, 3.27, 37.63], [-1.5, 7.13, 37.63], [-6.28, 1.35, 37.39], [-4.27, 5.2, 37.27], [-3.15, 7.55, 36.47], [-3.15, 2.85, 36.47], [-5.83, 6.71, 35.89], [-5.83, 3.7, 35.89], [-1.6, 1.35, 35.09], [-3.6, 5.2, 34.97], [-4.18, 3.27, 34.73], [-4.18, 7.13, 34.73], [-4.76, 1.35, 34.49], [-6.77, 5.2, 34.37], [-2.54, 7.55, 33.57], [-2.54, 2.85, 33.57], [-5.22, 6.7, 32.99], [-5.22, 3.7, 32.99], [-4.09, 1.35, 32.19], [-2.09, 5.2, 32.08], [-1.5, 3.27, 31.84], [-1.5, 7.13, 31.84], [-6.28, 1.35, 31.6], [-4.27, 5.2, 31.48], [-3.15, 7.55, 30.68], [-3.15, 2.85, 30.68], [-5.81, 6.71, 30.1], [-5.82, 3.68, 30.07], [-1.55, 1.4, 29.34], [-3.62, 5.2, 29.18], [-4.14, 3.26, 28.92], [-4.18, 7.15, 28.95], [-4.78, 1.36, 28.65], [-6.73, 5.2, 28.61], [-2.49, 7.63, 27.93], [-2.46, 2.85, 27.78], [-5.17, 6.73, 27.17], [-5.12, 3.69, 27.14], [-3.94, 1.39, 26.33], [-2.14, 5.23, 26.46], [-1.49, 3.36, 25.92], [-1.57, 7.16, 26.23], [-6.08, 1.3, 25.66], [-4.24, 5.26, 25.54], [-3.12, 7.32, 25.02], [-3.26, 3.13, 24.91], [-10.53, 6.97, 44.38], [-10.53, 3.43, 44.38], [-9.7, 1.35, 43.8], [-7.52, 5.2, 43.79], [-6.82, 3.37, 43.33], [-6.82, 7.03, 43.33], [-1.28, 1.35, 43.39], [-9.65, 5.2, 43.26], [-8.54, 7.52, 42.32], [-8.54, 2.88, 42.31], [-0.56, 6.74, 41.55], [-0.56, 3.65, 41.55], [-6.99, 1.35, 40.9], [-8.96, 5.2, 40.82], [-9.54, 3.29, 40.54], [-9.54, 7.11, 40.54], [-10.12, 1.35, 40.35], [-1.43, 5.2, 40.11], [-7.91, 7.56, 39.36], [-7.91, 2.85, 39.36], [-10.57, 6.7, 38.79], [-10.57, 3.7, 38.79], [-9.45, 1.35, 37.99], [-7.44, 5.2, 37.87], [-6.86, 3.27, 37.63], [-6.86, 7.13, 37.63], [-0.92, 1.35, 37.39], [-9.63, 5.2, 37.27], [-8.51, 7.55, 36.47], [-8.51, 2.85, 36.47], [-0.47, 6.71, 35.89], [-0.47, 3.7, 35.89], [-6.95, 1.35, 35.09], [-8.96, 5.2, 34.97], [-9.54, 3.27, 34.73], [-9.54, 7.13, 34.73], [-10.12, 1.35, 34.49], [-1.41, 5.2, 34.37], [-7.9, 7.55, 33.57], [-7.89, 2.85, 33.57], [-10.57, 6.7, 32.99], [-10.57, 3.7, 32.99], [-9.45, 1.35, 32.19], [-7.44, 5.2, 32.08], [-6.86, 3.27, 31.84], [-6.86, 7.13, 31.84], [-0.92, 1.35, 31.6], [-9.63, 5.2, 31.48], [-8.51, 7.55, 30.68], [-8.51, 2.85, 30.68], [-0.46, 6.68, 30.09], [-0.46, 3.66, 30.09], [-6.94, 1.37, 29.39], [-8.94, 5.19, 29.14], [-9.54, 3.27, 28.91], [-9.56, 7.11, 28.93], [-10.1, 1.34, 28.63], [-1.42, 5.14, 28.61], [-7.81, 7.51, 27.96], [-7.83, 2.82, 27.82], [-10.51, 6.69, 27.09], [-10.47, 3.64, 27.09], [-9.48, 1.46, 26.31], [-7.1, 5.21, 26.09], [-6.78, 3.16, 26.16], [-6.91, 7.24, 26.23], [-0.89, 1.33, 25.64], [-9.33, 5.15, 25.33], [-8.53, 7.42, 25.1], [-8.16, 3.05, 24.78]], "relaxed_positions_A": [[-5.36, 0.28, 7.08], [-7.14, 5.52, 6.82], [-7.15, 1.64, 7.32], [-5.36, 3.22, 7.42], [-7.14, 1.85, 9.47], [-5.35, 7.12, 9.69], [-5.36, 3.37, 9.68], [-7.14, 4.83, 9.96], [-5.36, 3.38, 11.99], [-7.14, 1.07, 12.23], [-7.14, 4.92, 12.23], [-5.36, 6.47, 12.47], [-3.57, 5.03, 14.61], [-5.36, 2.73, 14.85], [-5.36, 6.58, 14.85], [-7.14, 0.43, 15.09], [-5.36, 6.69, 17.22], [-7.14, 4.39, 17.46], [-7.14, 0.54, 17.46], [-5.36, 2.08, 17.7], [-3.57, 0.62, 19.82], [-5.39, 6.01, 20.16], [-5.37, 2.17, 20.07], [-7.13, 3.71, 20.43], [-5.38, 2.12, 22.4], [-7.17, 7.7, 22.9], [-7.19, 3.74, 22.82], [-5.23, 5.01, 23.43], [-1.79, 0.28, 7.08], [-3.56, 5.52, 6.82], [-3.58, 1.64, 7.32], [-1.79, 3.22, 7.42], [-3.57, 1.85, 9.47], [-1.78, 7.12, 9.69], [-1.79, 3.37, 9.68], [-3.57, 4.83, 9.96], [-1.79, 3.38, 11.99], [-3.57, 1.07, 12.23], [-3.57, 4.92, 12.23], [-1.79, 6.47, 12.47], [0.0, 5.03, 14.61], [-1.79, 2.73, 14.85], [-1.79, 6.58, 14.85], [-3.57, 0.43, 15.09], [-1.79, 6.69, 17.22], [-3.57, 4.39, 17.46], [-3.57, 0.54, 17.46], [-1.79, 2.08, 17.7], [-0.01, 0.62, 19.81], [-1.75, 6.07, 20.04], [-1.79, 2.18, 20.08], [-3.58, 3.73, 20.46], [-1.73, 2.22, 22.35], [-3.67, 7.58, 22.67], [-3.68, 3.39, 22.87], [-0.59, 4.42, 24.58], [-8.93, 0.28, 7.08], [-10.71, 5.52, 6.82], [-0.0, 1.64, 7.32], [-8.93, 3.22, 7.42], [-0.0, 1.85, 9.47], [-8.93, 7.12, 9.69], [-8.93, 3.37, 9.68], [-0.0, 4.83, 9.96], [-8.93, 3.38, 11.99], [-10.72, 1.07, 12.23], [-10.72, 4.92, 12.23], [-8.93, 6.47, 12.47], [-7.14, 5.03, 14.61], [-8.93, 2.73, 14.85], [-8.93, 6.58, 14.85], [-10.72, 0.43, 15.09], [-8.93, 6.69, 17.22], [-10.72, 4.39, 17.46], [-10.72, 0.54, 17.46], [-8.93, 2.08, 17.7], [-7.13, 0.62, 19.81], [-8.92, 6.04, 20.18], [-8.9, 2.14, 20.04], [-0.01, 3.75, 20.33], [-8.91, 2.14, 22.33], [-10.65, 0.07, 23.18], [-10.55, 3.57, 22.64], [-8.92, 5.21, 22.87], [-5.17, 7.05, 44.51], [-5.18, 3.5, 44.51], [-4.34, 1.42, 43.94], [-2.17, 5.27, 43.93], [-1.46, 3.45, 43.47], [-1.46, 7.1, 43.47], [-6.65, 1.42, 43.53], [-4.3, 5.27, 43.4], [-3.19, 7.59, 42.45], [-3.19, 2.96, 42.45], [-5.92, 6.82, 41.68], [-5.92, 3.73, 41.69], [-1.64, 1.42, 41.04], [-3.61, 5.27, 40.96], [-4.19, 3.36, 40.68], [-4.19, 7.18, 40.68], [-4.76, 1.42, 40.49], [-6.8, 5.27, 40.24], [-2.56, 7.63, 39.5], [-2.56, 2.92, 39.5], [-5.22, 6.78, 38.92], [-5.22, 3.77, 38.92], [-4.1, 1.42, 38.13], [-2.09, 5.27, 38.01], [-1.51, 3.35, 37.77], [-1.51, 7.2, 37.77], [-6.29, 1.42, 37.53], [-4.28, 5.27, 37.41], [-3.15, 7.62, 36.61], [-3.15, 2.93, 36.61], [-5.83, 6.78, 36.03], [-5.83, 3.77, 36.03], [-1.6, 1.42, 35.23], [-3.61, 5.27, 35.11], [-4.19, 3.35, 34.87], [-4.19, 7.2, 34.87], [-4.77, 1.42, 34.63], [-6.77, 5.27, 34.51], [-2.54, 7.62, 33.71], [-2.54, 2.93, 33.71], [-5.22, 6.78, 33.13], [-5.22, 3.77, 33.13], [-4.1, 1.42, 32.33], [-2.09, 5.27, 32.21], [-1.51, 3.35, 31.97], [-1.51, 7.2, 31.97], [-6.29, 1.42, 31.73], [-4.28, 5.27, 31.61], [-3.15, 7.62, 30.81], [-3.15, 2.93, 30.81], [-5.82, 6.78, 30.25], [-5.82, 3.76, 30.22], [-1.57, 1.48, 29.47], [-3.64, 5.29, 29.33], [-4.15, 3.34, 29.05], [-4.19, 7.23, 29.08], [-4.8, 1.44, 28.79], [-6.73, 5.29, 28.73], [-2.5, 7.72, 28.05], [-2.47, 2.94, 27.94], [-5.19, 6.82, 27.3], [-5.17, 3.79, 27.3], [-3.95, 1.46, 26.46], [-2.18, 5.32, 26.65], [-1.52, 3.46, 26.09], [-1.58, 7.24, 26.35], [-6.11, 1.4, 25.81], [-4.26, 5.34, 25.68], [-3.13, 7.4, 25.14], [-3.28, 3.21, 25.12], [-10.53, 7.05, 44.51], [-10.53, 3.5, 44.51], [-9.7, 1.42, 43.94], [-7.53, 5.27, 43.93], [-6.82, 3.45, 43.47], [-6.82, 7.1, 43.47], [-1.29, 1.42, 43.53], [-9.66, 5.27, 43.4], [-8.55, 7.59, 42.45], [-8.55, 2.96, 42.45], [-0.57, 6.82, 41.68], [-0.57, 3.73, 41.69], [-7.0, 1.42, 41.04], [-8.97, 5.27, 40.96], [-9.55, 3.36, 40.68], [-9.55, 7.18, 40.68], [-10.12, 1.42, 40.49], [-1.44, 5.27, 40.24], [-7.92, 7.63, 39.5], [-7.92, 2.92, 39.5], [-10.58, 6.78, 38.92], [-10.58, 3.77, 38.92], [-9.45, 1.42, 38.13], [-7.45, 5.27, 38.01], [-6.87, 3.35, 37.77], [-6.87, 7.2, 37.77], [-0.93, 1.42, 37.53], [-9.64, 5.27, 37.41], [-8.51, 7.62, 36.61], [-8.51, 2.93, 36.61], [-0.48, 6.78, 36.03], [-0.47, 3.77, 36.03], [-6.96, 1.42, 35.23], [-8.96, 5.27, 35.11], [-9.55, 3.35, 34.87], [-9.55, 7.2, 34.87], [-10.13, 1.42, 34.63], [-1.42, 5.27, 34.51], [-7.9, 7.62, 33.71], [-7.9, 2.93, 33.71], [-10.58, 6.78, 33.13], [-10.58, 3.77, 33.13], [-9.45, 1.42, 32.33], [-7.45, 5.27, 32.21], [-6.87, 3.35, 31.97], [-6.87, 7.2, 31.97], [-0.93, 1.42, 31.73], [-9.64, 5.27, 31.61], [-8.51, 7.62, 30.81], [-8.51, 2.93, 30.81], [-0.46, 6.76, 30.23], [-0.46, 3.74, 30.24], [-6.96, 1.44, 29.52], [-8.95, 5.27, 29.29], [-9.55, 3.35, 29.04], [-9.56, 7.19, 29.05], [-10.11, 1.41, 28.77], [-1.43, 5.22, 28.76], [-7.81, 7.58, 28.1], [-7.85, 2.9, 27.97], [-10.53, 6.76, 27.24], [-10.49, 3.74, 27.24], [-9.5, 1.54, 26.42], [-7.13, 5.29, 26.24], [-6.81, 3.25, 26.3], [-6.93, 7.32, 26.35], [-0.92, 1.43, 25.79], [-9.35, 5.26, 25.45], [-8.53, 7.51, 25.22], [-8.24, 3.14, 24.97]], "largest_force_eV_per_A": 0.056}, "notes_on_the_results": {"warnings": ["In the slab of CaSnO₃, the elements' potentials have shifted from the bulk's by amounts that differ by 0.27 eV, and their mean places its edges.", "The joined cell has rearranged, moving an atom of O in RbSmO₂ by 2.3 Å, and another search could end elsewhere.", "The crystals have begun to react or mix, and the values include that. These atoms have lost at least half of their shortest bonds to their own crystal, and are bonded to the other: 1 O of RbSmO₂ (from Sm to Sn)."]}, "run_times": ["structure search with the learned potential PET-MAD and D3 (224 atoms): 576 s on 16 vCPUs (AMD EPYC).", "r²SCAN+rVV10 potentials and edges of a bulk crystal in our DFT code, 2 runs (4 to 20 atoms): 6 s each on 16 vCPUs (AMD EPYC, Intel Xeon).", "HSE06 band edges of a bulk crystal in our DFT code (4 atoms): 40 s on 16 vCPUs (AMD EPYC).", "HSE06 band edges of a bulk crystal in our DFT code (20 atoms): 8 s on 60 vCPUs (AMD EPYC).", "r²SCAN+rVV10 relaxation of a slab in our DFT code, 3 runs (84 to 224 atoms): 160 to 1,619 s each on 16 vCPUs (Intel Xeon).", "r²SCAN+rVV10 single point of a slab in our DFT code, 3 runs (84 to 224 atoms): 53 to 310 s each on 16 vCPUs (Intel Xeon)."]}